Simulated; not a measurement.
{"formula": "Cm(CN2)F", "space_group": "Cmcm", "property": "magnetic ground state among collinear orders", "method": {"name": "r²SCAN", "program": "dft", "known_error": "On compounds of Ce, Yb and the actinides in our tests, it told rightly whether a magnet has a net moment or is an antiferromagnet in 29 of 41, and gave moments to 30 of 43 that have no magnetic order."}, "notes": ["The moments are spins alone, and a site's is that within a sphere whose radius is about 0.4 of its atom's shortest bond.", "The values with spin–orbit coupling rest on a further run, with no atom moved and the spins started along c. All the others leave it out.", "Nearly all the compounds of Cm from which the hull is built are copies of like elements' compounds, so a missing competing phase is likelier than usual.", "The gap in r²SCAN is typically 20 to 30% too narrow, by our tests."], "caution": "Some of these results are doubtful; see the notes after them.", "values": {"magnetic_order": "antiferromagnetic", "kind_of_order_is_decided_in_this_method": true, "net_moment_μB_per_formula_unit": 0.0, "site_moments_μB": {"Cm": [6.54, -6.54]}, "with_spin_orbit": {"sizes_of_spin_moments_μB": {"Cm": 6.36}}, "without_it_on_the_same_k_points": {"sizes_of_spin_moments_μB": {"Cm": 6.54}}, "list_of_orders": [{"order": "the ground state's order (spins opposed in all of the Cm–Cm pairs at 3.70 Å, half at 4.26 Å, half at 4.76 Å and none at 5.49 Å)", "energy_meV_per_magnetic_atom": -6.1}, {"order": "spins opposed in all of the Cm–Cm pairs at 3.70 Å, half at 4.26 Å, half at 4.76 Å and half at 5.49 Å", "energy_meV_per_magnetic_atom": -5.8}, {"order": "spins opposed in all of the Cm–Cm pairs at 3.70 Å, half at 4.26 Å, half at 4.76 Å and all at 5.49 Å", "energy_meV_per_magnetic_atom": -5.5}, {"order": "spins opposed in none of the Cm–Cm pairs at 3.70 Å, all at 4.26 Å, none at 4.76 Å and all at 5.49 Å", "energy_meV_per_magnetic_atom": -2.3}, {"order": "parallel spins", "energy_meV_per_magnetic_atom": 0}]}, "structure": {"cell": {"a": 3.696, "b": 8.777, "c": 7.62}, "sites": [["Cm", "4c", 0, 0.275, 0.25], ["C", "4a", 0, 0, 0], ["N", "8f", 0, 0.1314, 0.5525], ["F", "4c", 0, 0.5882, 0.25]], "relaxed_in": "r²SCAN", "starting_structure": "a guess, made by putting other elements into another crystal's structure, with its cell estimated from like compounds, by learned potentials and a fit to DFT's volumes"}, "ground_state": {"method": "r²SCAN", "program": "dft", "energy_above_hull_meV_per_atom": 0}, "notes_on_the_results": {"notes": ["By their coarse meshes of k-points, the list's energies can be several meV off.", "Spins are opposed in all of the Cm–Cm pairs at 3.70 Å and in half at 4.26 Å. The spins form (110) layers 1.5 to 1.9 Å apart, two up and two down.", "This is the lowest state found from nine collinear starts. The list's distances and energies, per Cm, are from rougher runs with fewer k-points, on the structure relaxed from parallel spins. With the full k-points, and relaxed only where that promised a gain, this state lies 6.1 meV per Cm below parallel spins. Relaxing this order promised next to no gain, so its structure is the one to which the parallel start relaxed. The list leaves out further states, from −1.6 up."]}}